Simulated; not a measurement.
{"formula": "Na2TiTe3O12", "space_group": "C2/m", "property": "Bader charges", "method": {"name": "r²SCAN, with Bader's analysis of the density", "program": "our DFT code", "known_error": "In our tests on over 100 crystals, our DFT code's and VASP's mean charges of an element differed by 0.01 e in the median, and by about 0.3 e at most, in perchlorates, where our DFT code's match a calculation with all the electrons."}, "notes": ["A Bader charge is not an oxidation state: in a salt it's usually smaller, and in an alloy it also counts how the atoms share the space.", "Our own script averages the atoms' charges, and gives any maximum of the density on a bond between two like atoms of a non-metal or metalloid to those atoms.", "The values leave out spin–orbit coupling.", "The remaining notes are on the crystal's structure and ground state.", "The gap in r²SCAN is typically 20 to 30% too narrow, by our tests."], "structure": {"cell": {"a": 12.311, "b": 7.182, "c": 7.139, "beta": 125}, "sites": [["Na", "4e", 0.25, 0.25, 0], ["Ti", "2c", 0, 0, 0.5], ["Te", "2a", 0, 0, 0], ["Te", "4f", 0.25, 0.25, 0.5], ["O", "4i", 0.071, 0, 0.8261], ["O", "4i", 0.3222, 0, 0.5667], ["O", "8j", 0.1271, 0.1959, 0.1751], ["O", "8j", 0.129, 0.1904, 0.5701]], "relaxed_in": "r²SCAN", "starting_structure": "a guess, made by putting other elements into another crystal's structure, and relaxing or resizing it with learned potentials"}, "values": {"mean_charges_e": {"Na": 0.92, "Ti": 2.41, "Te": 3.52, "O": -1.23}, "mean_basin_volumes_Å3": {"Na": 9.6, "Ti": 6.7, "Te": 8.4, "O": 15.0}}, "ground_state": {"method": "r²SCAN", "program": "our DFT code", "energy_above_hull_meV_per_atom": 0, "magnetic_order": "none"}, "notes_on_the_results": {"notes": ["The basins leave out 10% of the cell, where the density is under 0.001 electrons per bohr³.", "The remaining notes are on the crystal's structure and ground state.", "The crystal's relaxation began in space group C2 with 18 atoms in the primitive cell, and ended within 0.03 Å of the higher symmetry of space group C2/m."]}, "run_times": {"this_property": ["Our DFT code, r²SCAN single point with Bader charges (18 atoms, 144 k-points): 12 s on 16 vCPUs (AMD EPYC)."]}}